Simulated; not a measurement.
{"series": "On oxides, a metal atom takes 2 Cl and then 1 NMe₃", "what_changes": "the surface", "about": "These values are gathered from the members' own records, and the series may have further members that aren't given here. A pair of members is compared in the methods that have both. The methods disagree on it if two put it in opposite orders, each by more than any stated margin, and it's otherwise too close to tell if one is within that margin. Signs are counted likewise. A percentage is null where the mean size is within the margin. Agreement between methods doesn't show that they're right.", "quantities": [{"quantity": "the energy to take up the last ligand, in eV", "methods_and_checks": ["A model of a step in thermal atomic layer etching. Materials and reagents are varied systematically, so this pair needn't be a known or workable etch. Each value is the energy of its equation's right side less the left, so a large positive one is a very unfavourable step. What isn't in square brackets is a gas. Each gas is the one written molecule, though some would condense or form dimers, as those of Al and Ga do strongly. Plane-wave PAW DFT, with no zero-point terms. Learned potentials proposed the structures, r²SCAN+rVV10 converged them, and any other method is a single point on those. RPBE has no dispersion term, so can put a state that dispersion binds, as it does a large adsorbed molecule, far too high. This sort of step hasn't been checked against measurements on surfaces. With two or more ligands on the atom, one search alone can miss a far lower form. "], "members": [{"member": "bare MgO(100)", "note": "[Mg with 2 Cl, 2 H] + NMe₃ → [Mg with 2 Cl and 1 NMe₃, 2 H]. NMe₃ is trimethylamine. By a learned potential, the surface with 2 Cl and 1 NMe₃ on its Mg atom and 2 H on its O atoms is metastable by about 0.5 eV.", "r²SCAN+rVV10": -0.8, "HSE06-D3(BJ)": -0.85, "rev-vdW-DF2": -0.68, "RPBE": 0.14, "ωB97M-V": -0.84}, {"member": "bare wurtzite ZnO(10-10)", "note": "[Zn with 2 Cl, 2 H] + NMe₃ → [Zn with 2 Cl and 1 NMe₃, 2 H]. With 2 Cl, a ligand is mainly bonded to a neighbouring Zn atom. With 2 Cl and 1 NMe₃, the Zn atom has moved 5.6 Å from its site, and is already partly removed. NMe₃ is trimethylamine. By a learned potential, the surface with 2 Cl and 1 NMe₃ on its Zn atom and 2 H on its O atoms is metastable by about 0.5 eV.", "r²SCAN+rVV10": -1.25, "HSE06-D3(BJ)": -1.2, "rev-vdW-DF2": -1.14, "RPBE": -0.47, "ωB97M-V": -1.27}], "agreement": {"margin": 0.03, "all methods but RPBE": {"on_each_member's_sign": {"agree": 2, "disagree": 0}, "on_each_pair's_order": {"agree": 1, "disagree": 0}}, "all methods": {"on_each_member's_sign": {"agree": 1, "disagree": 1}, "on_each_pair's_order": {"agree": 1, "disagree": 0}}, "HSE06-D3(BJ) against r²SCAN+rVV10": {"on_each_member's_sign": {"agree": 2, "disagree": 0}, "on_each_pair's_order": {"agree": 1, "disagree": 0}, "mean_difference": 0.0, "mean_absolute_difference_as_percent_of_the_mean_size": 4.9, "mean_absolute_difference_in_changes_between_members_as_percent_of_their_mean_size": 22.2}, "rev-vdW-DF2 against r²SCAN+rVV10": {"on_each_member's_sign": {"agree": 2, "disagree": 0}, "on_each_pair's_order": {"agree": 1, "disagree": 0}, "mean_difference": 0.115, "mean_absolute_difference_as_percent_of_the_mean_size": 11.2, "mean_absolute_difference_in_changes_between_members_as_percent_of_their_mean_size": 2.2}, "ωB97M-V against r²SCAN+rVV10": {"on_each_member's_sign": {"agree": 2, "disagree": 0}, "on_each_pair's_order": {"agree": 1, "disagree": 0}, "mean_difference": -0.03, "mean_absolute_difference_as_percent_of_the_mean_size": 2.9, "mean_absolute_difference_in_changes_between_members_as_percent_of_their_mean_size": 4.4}, "RPBE against r²SCAN+rVV10": {"on_each_member's_sign": {"agree": 1, "disagree": 1}, "on_each_pair's_order": {"agree": 1, "disagree": 0}, "mean_difference": 0.86, "mean_absolute_difference_as_percent_of_the_mean_size": 83.9, "mean_absolute_difference_in_changes_between_members_as_percent_of_their_mean_size": 35.6}}}, {"quantity": "the energy for the atom to leave with its ligands, in eV", "methods_and_checks": ["A model of a step in thermal atomic layer etching. Materials and reagents are varied systematically, so this pair needn't be a known or workable etch. Each value is the energy of its equation's right side less the left, so a large positive one is a very unfavourable step. What isn't in square brackets is a gas. Each gas is the one written molecule, though some would condense or form dimers, as those of Al and Ga do strongly. Plane-wave PAW DFT, with no zero-point terms. Learned potentials proposed the structures, r²SCAN+rVV10 converged them, and any other method is a single point on those. RPBE has no dispersion term, so can put a state that dispersion binds, as it does a large adsorbed molecule, far too high. This sort of step hasn't been checked against measurements on surfaces. With two or more ligands on the atom, one search alone can miss a far lower form. "], "members": [{"member": "bare MgO(100)", "note": "[Mg with 2 Cl and 1 NMe₃, 2 H] → [vacancy, 2 H] + MgCl₂(NMe₃). By a learned potential, the surface with 2 Cl and 1 NMe₃ on its Mg atom and 2 H on its O atoms is metastable by about 0.5 eV.", "r²SCAN+rVV10": 2.82, "HSE06-D3(BJ)": 3.31, "rev-vdW-DF2": 2.42, "RPBE": 1.03, "ωB97M-V": 2.78}, {"member": "bare wurtzite ZnO(10-10)", "note": "[Zn with 2 Cl and 1 NMe₃, 2 H] → [vacancy, 2 H] + ZnCl₂(NMe₃). With 2 Cl and 1 NMe₃, the Zn atom has moved 5.6 Å from its site, and is already partly removed. By a learned potential, the surface with 2 Cl and 1 NMe₃ on its Zn atom and 2 H on its O atoms is metastable by about 0.5 eV.", "r²SCAN+rVV10": 3.21, "HSE06-D3(BJ)": 3.22, "rev-vdW-DF2": 2.7, "RPBE": 1.33, "ωB97M-V": 3.23}], "agreement": {"margin": 0.03, "all methods but RPBE": {"on_each_member's_sign": {"agree": 2, "disagree": 0}, "on_each_pair's_order": {"agree": 0, "disagree": 1}}, "all methods": {"on_each_member's_sign": {"agree": 2, "disagree": 0}, "on_each_pair's_order": {"agree": 0, "disagree": 1}}, "HSE06-D3(BJ) against r²SCAN+rVV10": {"on_each_member's_sign": {"agree": 2, "disagree": 0}, "on_each_pair's_order": {"agree": 0, "disagree": 1}, "mean_difference": 0.25, "mean_absolute_difference_as_percent_of_the_mean_size": 8.3, "mean_absolute_difference_in_changes_between_members_as_percent_of_their_mean_size": 123.1}, "rev-vdW-DF2 against r²SCAN+rVV10": {"on_each_member's_sign": {"agree": 2, "disagree": 0}, "on_each_pair's_order": {"agree": 1, "disagree": 0}, "mean_difference": -0.455, "mean_absolute_difference_as_percent_of_the_mean_size": 15.1, "mean_absolute_difference_in_changes_between_members_as_percent_of_their_mean_size": 28.2}, "ωB97M-V against r²SCAN+rVV10": {"on_each_member's_sign": {"agree": 2, "disagree": 0}, "on_each_pair's_order": {"agree": 1, "disagree": 0}, "mean_difference": -0.01, "mean_absolute_difference_as_percent_of_the_mean_size": 1.0, "mean_absolute_difference_in_changes_between_members_as_percent_of_their_mean_size": 15.4}, "RPBE against r²SCAN+rVV10": {"on_each_member's_sign": {"agree": 2, "disagree": 0}, "on_each_pair's_order": {"agree": 1, "disagree": 0}, "mean_difference": -1.83, "mean_absolute_difference_as_percent_of_the_mean_size": 60.9, "mean_absolute_difference_in_changes_between_members_as_percent_of_their_mean_size": 23.1}}}, {"quantity": "the energy of the whole removal from this site, in eV", "methods_and_checks": ["A model of a step in thermal atomic layer etching. Materials and reagents are varied systematically, so this pair needn't be a known or workable etch. Each value is the energy of its equation's right side less the left, so a large positive one is a very unfavourable step. What isn't in square brackets is a gas. Each gas is the one written molecule, though some would condense or form dimers, as those of Al and Ga do strongly. Plane-wave PAW DFT, with no zero-point terms. Learned potentials proposed the structures, r²SCAN+rVV10 converged them, and any other method is a single point on those. RPBE has no dispersion term, so can put a state that dispersion binds, as it does a large adsorbed molecule, far too high. This sort of step hasn't been checked against measurements on surfaces. With two or more ligands on the atom, one search alone can miss a far lower form. "], "members": [{"member": "bare MgO(100)", "note": "[surface] + 2 HCl + NMe₃ → [vacancy, 2 H] + MgCl₂(NMe₃).", "r²SCAN+rVV10": -0.35, "HSE06-D3(BJ)": -0.11, "rev-vdW-DF2": -0.24, "RPBE": -0.17, "ωB97M-V": -0.31}, {"member": "bare wurtzite ZnO(10-10)", "note": "[surface] + 2 HCl + NMe₃ → [vacancy, 2 H] + ZnCl₂(NMe₃).", "r²SCAN+rVV10": -2.28, "HSE06-D3(BJ)": -2.24, "rev-vdW-DF2": -2.21, "RPBE": -2.19, "ωB97M-V": -2.35}], "agreement": {"margin": 0.03, "all methods but RPBE": {"on_each_member's_sign": {"agree": 2, "disagree": 0}, "on_each_pair's_order": {"agree": 1, "disagree": 0}}, "all methods": {"on_each_member's_sign": {"agree": 2, "disagree": 0}, "on_each_pair's_order": {"agree": 1, "disagree": 0}}, "HSE06-D3(BJ) against r²SCAN+rVV10": {"on_each_member's_sign": {"agree": 2, "disagree": 0}, "on_each_pair's_order": {"agree": 1, "disagree": 0}, "mean_difference": 0.14, "mean_absolute_difference_as_percent_of_the_mean_size": 10.6, "mean_absolute_difference_in_changes_between_members_as_percent_of_their_mean_size": 10.4}, "rev-vdW-DF2 against r²SCAN+rVV10": {"on_each_member's_sign": {"agree": 2, "disagree": 0}, "on_each_pair's_order": {"agree": 1, "disagree": 0}, "mean_difference": 0.09, "mean_absolute_difference_as_percent_of_the_mean_size": 6.8, "mean_absolute_difference_in_changes_between_members_as_percent_of_their_mean_size": 2.1}, "ωB97M-V against r²SCAN+rVV10": {"on_each_member's_sign": {"agree": 2, "disagree": 0}, "on_each_pair's_order": {"agree": 1, "disagree": 0}, "mean_difference": -0.015, "mean_absolute_difference_as_percent_of_the_mean_size": 4.2, "mean_absolute_difference_in_changes_between_members_as_percent_of_their_mean_size": 5.7}, "RPBE against r²SCAN+rVV10": {"on_each_member's_sign": {"agree": 2, "disagree": 0}, "on_each_pair's_order": {"agree": 1, "disagree": 0}, "mean_difference": 0.135, "mean_absolute_difference_as_percent_of_the_mean_size": 10.3, "mean_absolute_difference_in_changes_between_members_as_percent_of_their_mean_size": 4.7}}}, {"quantity": "the energy of the whole removal from the bulk crystal, in eV", "methods_and_checks": ["A model of a step in thermal atomic layer etching. Materials and reagents are varied systematically, so this pair needn't be a known or workable etch. Each value is the energy of its equation's right side less the left, so a large positive one is a very unfavourable step. What isn't in square brackets is a gas. Each gas is the one written molecule, though some would condense or form dimers, as those of Al and Ga do strongly. Plane-wave PAW DFT, with no zero-point terms. Learned potentials proposed the structures, r²SCAN+rVV10 converged them, and any other method is a single point on those. RPBE has no dispersion term, so can put a state that dispersion binds, as it does a large adsorbed molecule, far too high. This sort of step hasn't been checked against measurements on surfaces. With two or more ligands on the atom, one search alone can miss a far lower form. "], "members": [{"member": "bare MgO(100)", "note": "[Mg's share of the crystal] + 2 HCl + NMe₃ → MgCl₂(NMe₃) + H₂O. It doesn't depend on the face.", "r²SCAN+rVV10": 0.1, "HSE06-D3(BJ)": 0.26, "rev-vdW-DF2": 0.02, "RPBE": -0.39, "ωB97M-V": 0.07}, {"member": "bare wurtzite ZnO(10-10)", "note": "[Zn's share of the crystal] + 2 HCl + NMe₃ → ZnCl₂(NMe₃) + H₂O. It doesn't depend on the face.", "r²SCAN+rVV10": -1.04, "HSE06-D3(BJ)": -1.09, "rev-vdW-DF2": -1.1, "RPBE": -1.44, "ωB97M-V": -1.09}], "agreement": {"margin": 0.03, "all methods but RPBE": {"on_each_member's_sign": {"agree": 1, "disagree": 0, "too_close_to_tell": 1}, "on_each_pair's_order": {"agree": 1, "disagree": 0}}, "all methods": {"on_each_member's_sign": {"agree": 1, "disagree": 1}, "on_each_pair's_order": {"agree": 1, "disagree": 0}}, "HSE06-D3(BJ) against r²SCAN+rVV10": {"on_each_member's_sign": {"agree": 2, "disagree": 0}, "on_each_pair's_order": {"agree": 1, "disagree": 0}, "mean_difference": 0.055, "mean_absolute_difference_as_percent_of_the_mean_size": 18.4, "mean_absolute_difference_in_changes_between_members_as_percent_of_their_mean_size": 18.4}, "rev-vdW-DF2 against r²SCAN+rVV10": {"on_each_member's_sign": {"agree": 1, "disagree": 0, "too_close_to_tell": 1}, "on_each_pair's_order": {"agree": 1, "disagree": 0}, "mean_difference": -0.07, "mean_absolute_difference_as_percent_of_the_mean_size": 12.3, "mean_absolute_difference_in_changes_between_members_as_percent_of_their_mean_size": 1.8}, "ωB97M-V against r²SCAN+rVV10": {"on_each_member's_sign": {"agree": 2, "disagree": 0}, "on_each_pair's_order": {"agree": 1, "disagree": 0}, "mean_difference": -0.04, "mean_absolute_difference_as_percent_of_the_mean_size": 7.0, "mean_absolute_difference_in_changes_between_members_as_percent_of_their_mean_size": 1.8}, "RPBE against r²SCAN+rVV10": {"on_each_member's_sign": {"agree": 1, "disagree": 1}, "on_each_pair's_order": {"agree": 1, "disagree": 0}, "mean_difference": -0.445, "mean_absolute_difference_as_percent_of_the_mean_size": 78.1, "mean_absolute_difference_in_changes_between_members_as_percent_of_their_mean_size": 7.9}}}]}